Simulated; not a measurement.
{"material": "P6/mmm ThNi₂(0001) on P-3m1 Mg₃Sb₂(10-11)", "family": "metals on semiconductors and insulators", "design": {"substrate": "Mg3Sb2", "film": "ThNi2", "fit": 1}, "method": "One abrupt interface between two stoichiometric slabs in vacuum, at 0 K, with the film strained to the substrate. Indices are on the axes of each space group's standard setting. Each crystal was relaxed beforehand in r²SCAN+rVV10 in VASP. The learned potential PET-MAD ranked its faces and endings, and with D3 chose the arrangement, and but for magnetic metals and some other magnets set the film's thinning and inner displacements and each slab's far face, which DFT holds as they are. r²SCAN+rVV10 in our DFT code (PAW, 480 eV, dipole correction) relaxed up to 6 Å on each side of the interface, and the same atoms of each slab alone, for up to three pairs of endings. The values are those of the pair with the highest work of separation less the cost of its two cuts, which is the potential's less what the bare slabs gain in DFT. Band edges are those of the unstrained bulk crystals in HSE06, plus any spin–orbit shift from r²SCAN in VASP, lined up by the atoms' potentials in each slab's middle, and followed to the interface along any field there.", "check_against_measurements": {"summary": "The barriers were compared with published measurements on 249 pairs, whatever face was measured and with a pair's two barriers related by its measured gap, and were 0.45 eV off for electrons and 0.53 for holes (root mean square), with the largest misses on wide gaps. Their differences between two substrates under one metal beat predicting none, though for electrons only narrowly without the gaps of over 5 eV, but those between two metals on one substrate didn't: they were 0.44 eV off against 0.38, though 70% of those measured at 0.2 eV or more had the right sign. The works were compared with those of 62 pairs, mostly from liquid drops on ceramics or glass and then raised by 28% (the median by which the solid metals' calculated surface energies exceed their liquids' measured surface tensions), and were 0.76 J/m² too high on average, most of all on nitrides, SiC and diamond, and their differences were worse than predicting none (1.04 against 0.54 J/m²). The dipole is unchecked. Where two metals' barriers were calculated to differ by 0.65 eV or more, the measured difference was typically a third of that, so a ranking of metals is the calculation's, and may not hold in real contacts. The 25 electron barriers that were calculated at 0.6 eV or less, with 1.5 eV or more for holes, were 0.5 eV too low on average. About a fifth of the library was added after this comparison: most of its magnets, ordered alloys and semimetals, every crystal of over 24 atoms, and those with Pr, Nd or a noble gas. Eleven electron barriers with those metals, seven of them Cr's, were then 0.77 eV off, or 0.43 without Cr on BN, which was 2.2 eV too low. Three more were stopped unfinished.", "properties": {"electron barrier": {"bar": "missed, with an error in a change of substrate of 0.63 eV, against a bar of 0.40 and 1.31 for predicting no change", "least_change_taken_as_resolved": "0.65 eV"}, "hole barrier": {"bar": "missed, with an error in a change of substrate of 0.80 eV, against a bar of 0.40 and 1.71 for predicting no change", "least_change_taken_as_resolved": "0.8 eV"}}, "failed": {"a barrier's change between two metals on one substrate": "an error of 0.44 eV, against a bar of 0.40 and 0.38 for predicting no change", "work of separation": "an error in a change of 1.04 J/m², against a bar of 0.45 and 0.54 for predicting no change"}}, "known_limit": "Against measurements of liquid metals on crystals with a gap, this method's works of separation did worse than predicting no change. They are those of ideal, clean faces, and can be many times the measured ones, above all on diamond, SiC and nitrides.", "warnings": ["Nothing tests how far the two crystals would react in time, or whether this interface could be grown. Other faces, endings or oxygen contents can give very different values."], "caution": "Some of these results are doubtful; see the notes after them.", "substrate": {"formula": "Mg3Sb2", "space_group": "P-3m1", "lattice_lengths_A": [4.559, 4.559, 7.203], "face": "(10-11)", "cells_in_the_ending": 1, "outer_planes_before_relaxing": "Mg, Sb at 0.7 Å, Mg at 1.0 Å, Sb at 1.4 Å", "on_the_relaxed_bare_face": "each element's outermost atom lies at a depth of 0.0 Å for Mg and 0.4 Å for Sb", "hse06_gap_eV": 0.52, "r2scan_rvv10_gap_without_spin_orbit_coupling_eV": 0.54, "spin_orbit_coupling_included": true, "bare_ionisation_energy_eV": 3.73, "bare_electron_affinity_eV": 3.21}, "film": {"formula": "ThNi2", "space_group": "P6/mmm", "lattice_lengths_A": [4.066, 4.066, 3.759], "face": "(0001)", "cells_in_the_ending": 1, "outer_planes_before_relaxing": "Ni₂, Th at 1.9 Å", "on_the_relaxed_bare_face": "each element's outermost atom lies at a depth of 0.0 Å for Ni and 1.7 Å for Th", "note": "The lattice lengths are the unstrained crystal's, and the bare levels the strained film's.", "bare_work_function_eV": 4.79}, "fit": "8 cells of ThNi₂(0001) on 3 of Mg₃Sb₂(10-11), with [14-50] along [1-10-1], in 112.3 Å² and 201 atoms; the film is strained by +1.0% and −2.9% in the plane and +1.3% along its normal", "values": {"electron_barrier_eV": -0.0, "hole_barrier_eV": 0.52, "work_of_separation_J_per_m2": 2.17, "shortest_distance_across_A": 2.44, "interface_dipole_eV": 1.58}, "standard_errors": {}, "definitions": {"electron_barrier_eV": "The substrate's conduction edge less the Fermi level.", "hole_barrier_eV": "The Fermi level less the substrate's valence edge.", "work_of_separation_J_per_m2": "The energy to part the interface into two relaxed slabs, with the film still strained.", "shortest_distance_across_A": "The shortest distance between an atom of the substrate and one of the film.", "interface_dipole_eV": "How far joining raises the film's levels against the substrate's, from where a common vacuum level puts them."}, "search": ["the learned potential PET-MAD, with D3's dispersion, relaxed 32 placings of 2 pairs of endings, and has a work of separation of 2.28 J/m² for this one", "Mg₃Sb₂ ends, before relaxing and in one cell of its face, in Mg, Sb at 0.7 Å, Mg at 1.0 Å, Sb at 1.4 Å", "ThNi₂ ends, before relaxing and in one cell of its face, in Ni₂, Th at 1.9 Å"], "other_endings": ["in the same DFT with ThNi₂ ending in Th, Ni₂ at 1.9 Å, which ranks 0.93 J/m² behind: electron barrier −0.23 eV, hole barrier 0.75 eV, dipole +0.15 eV and work of separation 1.25 J/m², with a bare work function of 3.14 eV for ThNi₂ and Th–Sb nearest across (its joined cell's furthest atom, of Mg, moved 1.11 Å; less sure, for charge in r²SCAN's own bands and a negative barrier)"], "bonding": "shortest distance across 2.44 Å (Ni–Sb, the film's atom first); contacts within 1.17 times their covalent radii and 0.7 Å of both atoms' shortest: Ni–Sb 16.0 per nm² at 2.44–3.07 Å, Ni–Mg 24.0 per nm² at 2.46–2.98 Å, Th–Mg 1.8 per nm² at 3.18–3.32 Å", "structure": {"cell_A": [[-6.839, -8.214, 0.0], [6.839, -8.214, 0.0], [0.0, 0.0, 50.4]], "symbols": "Mg Sb Mg Sb Mg Mg Sb Mg Sb Mg Mg Sb Mg Sb Mg Mg Sb Mg Sb Mg Mg Sb Mg Sb Mg Mg Sb Mg Sb Mg Mg Sb Mg Sb Mg Mg Sb Mg Sb Mg Mg Sb Mg Sb Mg Mg Sb Mg Sb Mg Mg Sb Mg Sb Mg Mg Sb Mg Sb Mg Mg Sb Mg Sb Mg Mg Sb Mg Sb Mg Mg Sb Mg Sb Mg Mg Sb Mg Sb Mg Mg Sb Mg Sb Mg Mg Sb Mg Sb Mg Mg Sb Mg Sb Mg Mg Sb Mg Sb Mg Mg Sb Mg Sb Mg Th Ni Ni Th Ni Ni Th Ni Ni Th Ni Ni Th Ni Ni Th Ni Ni Th Ni Ni Th Ni Ni Th Ni Ni Th Ni Ni Th Ni Ni Th Ni Ni Th Ni Ni Th Ni Ni Th Ni Ni Th Ni Ni Th Ni Ni Th Ni Ni Th Ni Ni Th Ni Ni Th Ni Ni Th Ni Ni Th Ni Ni Th Ni Ni Th Ni Ni Th Ni Ni Th Ni Ni Th Ni Ni Th Ni Ni Th Ni Ni Th Ni Ni Th Ni Ni", "substrate_atoms": 105, "positions_from_the_learned_potential_A": [[-2.28, -6.68, 6.85], [-0.0, -5.14, 7.22], [-2.28, -3.09, 7.91], [-0.0, -1.1, 7.86], [-0.0, -7.84, 8.7], [0.0, -4.88, 10.05], [-2.28, -3.33, 10.78], [0.0, -1.22, 10.99], [0.0, -7.42, 11.48], [-2.28, -5.91, 12.15], [-2.28, -2.96, 13.54], [0.0, -1.45, 14.21], [0.0, -7.59, 14.58], [-2.28, -5.52, 14.95], [0.0, -4.01, 15.62], [-0.0, -1.06, 17.0], [0.0, -7.76, 17.67], [-2.28, -5.69, 18.04], [-0.0, -3.62, 18.41], [4.56, -10.32, 19.08], [-0.0, -7.38, 20.47], [-2.28, -5.86, 21.14], [0.0, -3.8, 21.5], [4.56, -9.94, 21.87], [0.0, -0.21, 22.54], [-2.28, -5.48, 23.93], [-0.01, -3.95, 24.7], [4.52, -10.2, 25.02], [-2.18, -8.11, 25.29], [0.02, -6.47, 26.03], [-0.02, -3.56, 27.55], [4.46, -10.29, 28.28], [-2.01, -8.49, 28.09], [0.01, -6.11, 28.89], [-2.18, -4.45, 29.98], [2.28, -6.68, 6.85], [-2.28, -13.35, 7.22], [2.28, -3.09, 7.91], [-2.28, -9.32, 7.86], [4.56, -7.84, 8.7], [-2.28, -13.09, 10.05], [2.28, -3.33, 10.78], [-2.28, -9.43, 10.99], [4.56, -7.42, 11.48], [2.28, -5.91, 12.15], [2.28, -2.96, 13.54], [-2.28, -9.66, 14.21], [4.56, -7.59, 14.58], [2.28, -5.52, 14.95], [-2.28, -12.22, 15.62], [-2.28, -9.28, 17.0], [4.56, -7.76, 17.67], [2.28, -5.69, 18.04], [-2.28, -11.84, 18.41], [-4.56, -10.32, 19.08], [4.56, -7.38, 20.47], [2.28, -5.86, 21.14], [-2.28, -12.01, 21.5], [-4.56, -9.94, 21.87], [-2.28, -8.43, 22.54], [2.28, -5.48, 23.93], [-2.28, -12.2, 24.66], [-4.57, -10.19, 24.99], [2.2, -8.13, 25.32], [4.52, -6.62, 25.85], [-2.17, -11.97, 27.45], [-4.49, -10.25, 28.1], [2.02, -8.51, 28.17], [4.27, -6.57, 28.62], [2.69, -4.46, 29.51], [-0.0, -14.89, 6.85], [2.28, -13.35, 7.22], [-0.0, -11.31, 7.91], [2.28, -9.32, 7.86], [-4.56, -7.84, 8.7], [2.28, -13.09, 10.05], [-0.0, -11.55, 10.78], [2.28, -9.43, 10.99], [-4.56, -7.42, 11.48], [0.0, -14.12, 12.15], [0.0, -11.17, 13.54], [2.28, -9.66, 14.21], [-4.56, -7.59, 14.58], [0.0, -13.74, 14.95], [2.28, -12.22, 15.62], [2.28, -9.28, 17.0], [-4.56, -7.76, 17.67], [0.0, -13.91, 18.04], [2.28, -11.84, 18.41], [0.0, -10.32, 19.08], [-4.56, -7.38, 20.47], [0.0, -14.08, 21.14], [2.28, -12.01, 21.5], [-0.0, -9.94, 21.87], [2.28, -8.43, 22.54], [-0.0, -13.69, 23.93], [2.27, -12.2, 24.84], [0.04, -10.16, 24.75], [0.0, -16.3, 25.25], [-4.52, -6.63, 25.93], [2.28, -12.06, 27.77], [-0.06, -10.65, 28.8], [-0.08, -0.15, 28.03], [-4.21, -6.61, 28.7], [-0.02, -13.89, 29.47], [3.25, -7.94, 43.55], [2.09, -5.89, 41.97], [4.41, -5.89, 41.98], [3.24, -7.94, 39.94], [2.08, -5.89, 38.12], [4.4, -5.89, 38.12], [3.24, -7.94, 36.21], [1.9, -5.96, 34.41], [4.33, -5.86, 34.32], [3.36, -7.96, 32.54], [2.08, -6.93, 30.27], [4.34, -5.88, 31.04], [-0.17, -5.88, 43.55], [-1.33, -3.83, 41.97], [0.99, -3.83, 41.98], [-0.18, -5.89, 39.94], [-1.34, -3.84, 38.12], [0.98, -3.83, 38.12], [-0.18, -5.89, 36.21], [-1.81, -4.7, 34.38], [0.46, -3.77, 34.26], [0.07, -6.24, 32.23], [-1.15, -3.65, 32.31], [0.51, -4.14, 30.6], [-0.17, -14.1, 43.55], [-1.33, -12.05, 41.97], [0.99, -12.05, 41.98], [-0.18, -14.1, 39.94], [-1.34, -12.05, 38.12], [0.98, -12.05, 38.12], [-0.18, -14.1, 36.21], [-1.41, -11.9, 34.39], [0.98, -12.19, 34.5], [-0.08, -14.09, 32.62], [-1.46, -12.0, 30.64], [1.11, -11.94, 30.63], [-3.59, -12.05, 43.55], [-4.75, -9.99, 41.97], [-2.43, -9.99, 41.98], [-3.6, -12.05, 39.94], [-4.76, -10.0, 38.12], [-2.44, -9.99, 38.12], [-3.6, -12.05, 36.21], [-4.59, -10.12, 34.48], [-2.15, -9.57, 34.32], [3.12, -3.82, 32.64], [-4.71, -10.37, 30.64], [-2.29, -9.72, 30.42], [-0.17, -1.78, 43.55], [5.51, -7.94, 41.97], [-5.85, -7.94, 41.98], [-0.18, -1.78, 39.94], [5.5, -7.94, 38.12], [-5.86, -7.94, 38.12], [-0.18, -1.78, 36.21], [5.46, -8.02, 34.49], [-5.75, -7.77, 34.49], [0.01, -1.42, 32.54], [5.58, -7.94, 30.48], [-5.71, -8.01, 30.35], [-0.17, -9.99, 43.55], [-1.33, -7.94, 41.97], [0.99, -7.94, 41.98], [-0.18, -10.0, 39.94], [-1.34, -7.94, 38.12], [0.98, -7.94, 38.12], [-0.18, -10.0, 36.21], [-1.85, -7.14, 34.28], [0.41, -8.1, 34.3], [-0.29, -10.09, 32.31], [-0.07, -8.39, 30.0], [2.0, -9.53, 30.64], [-3.59, -7.94, 43.55], [-4.75, -5.89, 41.97], [-2.43, -5.89, 41.98], [-3.6, -7.94, 39.94], [-4.76, -5.89, 38.12], [-2.44, -5.89, 38.12], [-3.6, -7.94, 36.21], [-4.11, -5.88, 34.25], [-2.52, -5.76, 32.37], [-3.68, -8.19, 32.32], [-4.48, -5.79, 30.98], [-2.17, -7.08, 30.26], [3.25, -12.05, 43.55], [2.09, -9.99, 41.97], [4.41, -9.99, 41.98], [3.24, -12.05, 39.94], [2.08, -10.0, 38.12], [4.4, -9.99, 38.12], [3.24, -12.05, 36.21], [2.19, -9.8, 34.5], [4.75, -10.42, 34.31], [2.92, -11.63, 32.61], [4.43, -10.12, 30.86], [-0.18, -1.97, 29.79]], "relaxed_positions_A": [[-2.28, -6.68, 6.85], [-0.0, -5.14, 7.22], [-2.28, -3.09, 7.91], [-0.0, -1.1, 7.86], [-0.0, -7.84, 8.7], [0.0, -4.88, 10.05], [-2.28, -3.33, 10.78], [0.0, -1.22, 10.99], [0.0, -7.42, 11.48], [-2.28, -5.91, 12.15], [-2.28, -2.96, 13.54], [0.0, -1.45, 14.21], [0.0, -7.59, 14.58], [-2.28, -5.52, 14.95], [0.0, -4.01, 15.62], [0.0, -1.06, 17.0], [0.0, -7.76, 17.67], [-2.28, -5.69, 18.04], [0.0, -3.62, 18.41], [4.56, -10.32, 19.08], [0.0, -7.38, 20.47], [-2.28, -5.86, 21.14], [0.0, -3.8, 21.5], [4.56, -9.94, 21.87], [0.0, -0.21, 22.54], [-2.28, -5.48, 23.93], [-0.0, -3.97, 24.69], [4.54, -10.2, 25.09], [-2.19, -8.1, 25.3], [0.03, -6.48, 26.09], [0.01, -3.57, 27.59], [4.49, -10.28, 28.29], [-2.01, -8.51, 28.16], [0.02, -6.13, 28.93], [-2.15, -4.45, 30.02], [2.28, -6.68, 6.85], [-2.28, -13.35, 7.22], [2.28, -3.09, 7.91], [-2.28, -9.32, 7.86], [4.56, -7.84, 8.7], [-2.28, -13.09, 10.05], [2.28, -3.33, 10.78], [-2.28, -9.43, 10.99], [4.56, -7.42, 11.48], [2.28, -5.91, 12.15], [2.28, -2.96, 13.54], [-2.28, -9.66, 14.21], [4.56, -7.59, 14.58], [2.28, -5.52, 14.95], [-2.28, -12.22, 15.62], [-2.28, -9.28, 17.0], [4.56, -7.76, 17.67], [2.28, -5.69, 18.04], [-2.28, -11.84, 18.41], [-4.56, -10.32, 19.08], [4.56, -7.38, 20.47], [2.28, -5.86, 21.14], [-2.28, -12.01, 21.5], [-4.56, -9.94, 21.87], [-2.28, -8.43, 22.54], [2.28, -5.48, 23.93], [-2.28, -12.2, 24.62], [-4.58, -10.18, 25.0], [2.21, -8.13, 25.32], [4.52, -6.62, 25.85], [-2.19, -11.95, 27.44], [-4.51, -10.21, 28.1], [2.07, -8.5, 28.28], [4.25, -6.53, 28.61], [2.75, -4.38, 29.55], [-0.0, -14.89, 6.85], [2.28, -13.35, 7.22], [-0.0, -11.31, 7.91], [2.28, -9.32, 7.86], [-4.56, -7.84, 8.7], [2.28, -13.09, 10.05], [-0.0, -11.55, 10.78], [2.28, -9.43, 10.99], [-4.56, -7.42, 11.48], [0.0, -14.12, 12.15], [0.0, -11.17, 13.54], [2.28, -9.66, 14.21], [-4.56, -7.59, 14.58], [0.0, -13.74, 14.95], [2.28, -12.22, 15.62], [2.28, -9.28, 17.0], [-4.56, -7.76, 17.67], [0.0, -13.91, 18.04], [2.28, -11.84, 18.41], [0.0, -10.32, 19.08], [-4.56, -7.38, 20.47], [0.0, -14.08, 21.14], [2.28, -12.01, 21.5], [0.0, -9.94, 21.87], [2.28, -8.43, 22.54], [0.0, -13.69, 23.93], [2.28, -12.21, 24.82], [0.04, -10.16, 24.8], [-0.0, -16.29, 25.25], [-4.53, -6.63, 25.97], [2.31, -12.05, 27.82], [-0.04, -10.63, 28.67], [-0.08, -0.11, 28.06], [-4.17, -6.58, 28.74], [-0.01, -13.83, 29.42], [3.27, -7.98, 43.57], [2.11, -5.93, 42.0], [4.43, -5.92, 42.0], [3.25, -7.98, 39.97], [2.1, -5.93, 38.14], [4.42, -5.93, 38.14], [3.26, -7.98, 36.24], [1.93, -5.97, 34.42], [4.34, -5.89, 34.36], [3.37, -7.99, 32.58], [2.08, -6.84, 30.34], [4.35, -5.84, 31.05], [-0.15, -5.92, 43.57], [-1.31, -3.87, 42.0], [1.01, -3.87, 42.0], [-0.16, -5.93, 39.97], [-1.32, -3.87, 38.14], [1.0, -3.87, 38.14], [-0.16, -5.93, 36.24], [-1.81, -4.72, 34.4], [0.45, -3.81, 34.31], [0.06, -6.26, 32.26], [-1.14, -3.66, 32.34], [0.54, -4.15, 30.61], [-0.15, -14.14, 43.57], [-1.31, -12.09, 42.0], [1.01, -12.09, 42.0], [-0.16, -14.14, 39.97], [-1.32, -12.09, 38.14], [1.0, -12.09, 38.14], [-0.16, -14.14, 36.24], [-1.36, -11.93, 34.42], [1.0, -12.18, 34.52], [-0.07, -14.09, 32.59], [-1.45, -11.97, 30.64], [1.04, -11.85, 30.65], [-3.57, -12.08, 43.57], [-4.73, -10.03, 42.0], [-2.41, -10.03, 42.0], [-3.58, -12.09, 39.97], [-4.74, -10.03, 38.14], [-2.42, -10.03, 38.14], [-3.58, -12.09, 36.24], [-4.63, -10.15, 34.5], [-2.18, -9.59, 34.37], [3.13, -3.82, 32.67], [-4.73, -10.31, 30.67], [-2.32, -9.7, 30.51], [-0.15, -1.82, 43.57], [5.53, -7.98, 42.0], [-5.83, -7.98, 42.0], [-0.16, -1.82, 39.97], [5.52, -7.98, 38.14], [-5.84, -7.98, 38.14], [-0.16, -1.82, 36.24], [5.5, -8.03, 34.52], [-5.72, -7.81, 34.48], [-0.02, -1.44, 32.54], [5.59, -7.89, 30.56], [-5.72, -7.95, 30.4], [-0.15, -10.03, 43.57], [-1.31, -7.98, 42.0], [1.01, -7.98, 42.0], [-0.16, -10.03, 39.97], [-1.32, -7.98, 38.14], [1.0, -7.98, 38.14], [-0.16, -10.03, 36.24], [-1.85, -7.15, 34.29], [0.41, -8.11, 34.33], [-0.32, -10.05, 32.35], [-0.05, -8.42, 30.02], [1.99, -9.5, 30.77], [-3.57, -7.98, 43.57], [-4.73, -5.93, 42.0], [-2.41, -5.92, 42.0], [-3.58, -7.98, 39.97], [-4.74, -5.93, 38.14], [-2.42, -5.93, 38.14], [-3.58, -7.98, 36.24], [-4.1, -5.91, 34.34], [-2.58, -5.76, 32.4], [-3.68, -8.18, 32.33], [-4.53, -5.7, 30.99], [-2.13, -7.08, 30.33], [3.27, -12.08, 43.57], [2.11, -10.03, 42.0], [4.43, -10.03, 42.0], [3.25, -12.09, 39.97], [2.1, -10.03, 38.14], [4.42, -10.03, 38.14], [3.26, -12.09, 36.24], [2.14, -9.82, 34.5], [4.72, -10.45, 34.35], [2.9, -11.66, 32.64], [4.44, -10.11, 30.89], [-0.17, -1.94, 29.82]], "largest_force_eV_per_A": 0.029}, "notes_on_the_results": {"warnings": ["A negative barrier's size isn't reliable, since the edges were corrected after the charge had settled, and the k-mesh misses the band's extremum. It means that there is little or no barrier, and that the other is about the gap.", "The joined cell has rearranged, moving an atom of Ni in ThNi₂ by 2.4 Å, and another search could end elsewhere.", "Alone, the slab of ThNi₂ has rearranged, moving an atom of Ni by 2.3 Å, much as in the joined cell. Its bare levels are that slab's, and the work is measured against it."]}, "run_times": ["structure search with the learned potential PET-MAD and D3 (201 atoms): 538 s on 16 vCPUs (AMD EPYC).", "r²SCAN+rVV10 potentials and edges of a bulk crystal in our DFT code (5 atoms): 9 s on 16 vCPUs (AMD EPYC).", "HSE06 band edges of a bulk crystal in our DFT code (5 atoms): 8 s on 16 vCPUs (AMD EPYC).", "r²SCAN+rVV10 relaxation of a slab in our DFT code, 3 runs (96 to 201 atoms): 1,541 to 9,596 s each on 16 vCPUs (AMD EPYC).", "r²SCAN+rVV10 single point of a slab in our DFT code (201 atoms): 4,748 s on 60 vCPUs (AMD EPYC).", "r²SCAN+rVV10 relaxation of a slab in our DFT code, 2 runs (105 to 201 atoms): 125 to 1,949 s each on 16 vCPUs (AMD EPYC).", "r²SCAN+rVV10 single point of a slab in our DFT code (105 atoms): 215 s on 16 vCPUs (AMD EPYC).", "r²SCAN+rVV10 single point of a slab in our DFT code, 2 runs (96 atoms): 1,180 to 1,428 s each on 16 vCPUs (AMD EPYC).", "r²SCAN+rVV10 single point of a slab in our DFT code (201 atoms): 887 s on 60 vCPUs (Intel Xeon)."]}